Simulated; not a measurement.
{"subject": "Segregation of Pd to the Σ3 (112)[1-10] symmetric tilt boundary of Mo (bcc)", "series": ["Guests at the Σ3 (112)[1-10] symmetric tilt boundary of Mo (bcc), in which the guest changes", "Pd at the grain boundaries of Mo (bcc), in which the boundary changes", "Pd at the Σ3 (112)[1-10] symmetric tilt boundary of bcc metals, in which the host changes"], "method": "Plane-wave PAW r²SCAN, at a cutoff of 450 eV, with no spin–orbit coupling, zero-point energy or entropy. The periodic cell has 120 sites and one guest for every 0.73 nm² of the boundary, 8.9 Å from its images. Its size is fixed, and its second boundary, whose atoms are held, is 12.9 Å away. The learned potential PET-MAD proposed forms at the boundary from 18 starts. r²SCAN relaxed 3 of those forms, mostly the likeliest to be lowest. The perfect crystal, in a cell of 128 sites, was searched likewise. The starts had the guest both on sites and in holes, and an atom that it replaces goes to the perfect crystal. A guest beside a vacancy wasn't tried, and a large one may lie lower there. Relaxations ran to 0.015 eV/Å, looser than the program's default, on 6 k-points with a Gaussian smearing of 0.25 eV. Each energy is a single point on 30 k-points, at a smearing of 0.15 eV, with a search for lower electronic states, extrapolated to no smearing. In those the program solves a few k-points and interpolates to the rest, which isn't its default, and the search's trials take a coarser mesh. The other cells' meshes are about as dense. The other methods are such single points on r²SCAN's lowest structures, scaled to their own volume of Mo: PBEsol (360 eV, lengths × 0.9932) and RPBE (360 eV, lengths × 1.008). Neighbours are an element's atoms up to 1.25 times as far as its nearest. A segregation energy is a form's energy less that of the guest's lowest form in the perfect crystal, so a negative one means that the boundary binds it. Whether the guest would dissolve or precipitate isn't tested.", "known_errors": "In our tests on 14 cases in metals, twice the area moved the lowest segregation energy by 0.04 eV on average (6% of the mean size, and at most 0.20 eV), and the change in the work of separation by 0.05 eV on average (5% of the mean size, and at most 0.39 eV). Harder searches on other potentials found a form over 0.05 eV lower, in the bulk or at the boundary, in none of 40 random cases, and on the faces in 1 of 40.", "lab_check": "This sort missed its lab check, of segregation energies in metals. Differences between guests' enthalpies in one metal were off by 0.43 eV, or 139% of their measured size. The median of three of our higher-energy boundaries stood for a polycrystal. Ours is the lowest site's energy at 0 K, while a measurement is made hot, and averages over many sites.", "clean_boundary": {"method": "r²SCAN", "crystal": "bcc", "sigma": 3, "disorientation_deg": 60.0, "energy_J_m2": 0.627, "excess_volume_A": 0.07, "work_of_separation_J_m2": 5.64, "roomiest_hole_radius_A": 1.95, "roomiest_hole_radius_in_the_bulk_A": 1.76, "repeat_in_coincidence_cells": 1, "found_by": "A search of 3,682 trials on interatomic potentials, ranked by the learned PET-MAD, varied the grains' slide, the boundary's number of atoms and its repeat, at the crystal's composition. r²SCAN relaxed the lowest candidates, and this is the lowest of those that ended soundly, or the simplest that ties with it."}, "in_the_perfect_crystal": [{"form": "in place of Mo", "r²SCAN": {"site_without_the_guest": {"neighbours": "14 Mo at a mean 2.91 Å", "Voronoi_volume_A3": 15.6}, "guest_to_neighbours_A": {"Mo": [2.78, 2.78, 2.78, 2.78, 2.78, 2.78, 2.78, 2.78, 3.1, 3.1, 3.1, 3.1, 3.1, 3.11]}, "guest_Voronoi_volume_A3": 16.1, "largest_move_of_the_host_A": 0.05, "guest_Bader_charge_e": -0.88}}], "at_the_boundary": [{"form": "in place of Mo, 1.4 Å from the plane", "such_places_per_nm2": 16.45, "r²SCAN": {"site_without_the_guest": {"neighbours": "13 Mo at a mean 2.89 Å", "Voronoi_volume_A3": 15.9}, "guest_to_neighbours_A": {"Mo": [2.69, 2.73, 2.73, 2.75, 2.75, 2.8, 2.84, 2.84, 3.04, 3.08, 3.08, 3.11, 3.11]}, "guest_Voronoi_volume_A3": 16.1, "largest_move_of_the_host_A": 0.1, "guest_Bader_charge_e": -0.89, "segregation_energy_eV": -0.52}}, {"form": "in place of Mo, on the plane (the roomiest site)", "such_places_per_nm2": 8.22, "r²SCAN": {"site_without_the_guest": {"neighbours": "14 Mo at a mean 2.94 Å", "Voronoi_volume_A3": 16.2}, "guest_to_neighbours_A": {"Mo": [2.75, 2.75, 2.76, 2.81, 2.81, 2.81, 2.81, 2.86, 3.08, 3.08, 3.08, 3.08, 3.22, 3.23]}, "guest_Voronoi_volume_A3": 16.4, "largest_move_of_the_host_A": 0.13, "guest_Bader_charge_e": -0.88, "segregation_energy_eV": -0.43}}, {"form": "in place of Mo, 2.6 Å from the plane (the tightest site)", "such_places_per_nm2": 16.45, "r²SCAN": {"site_without_the_guest": {"neighbours": "14 Mo at a mean 2.91 Å", "Voronoi_volume_A3": 15.6}, "guest_to_neighbours_A": {"Mo": [2.74, 2.76, 2.76, 2.78, 2.78, 2.78, 2.79, 2.81, 3.06, 3.06, 3.1, 3.12, 3.12, 3.19]}, "guest_Voronoi_volume_A3": 16.1, "largest_move_of_the_host_A": 0.06, "guest_Bader_charge_e": -0.87, "segregation_energy_eV": -0.07}}], "lowest_form": {"segregation_energy_eV": {"r²SCAN": -0.52, "PBEsol": -0.5, "RPBE": -0.48}, "agreement": "The methods agree on the sign. In r²SCAN, PBEsol and RPBE the boundary binds the guest. They span 0.04 eV, or 8% of the largest."}, "cohesion": {"method": "The cell is parted at the weakest cut that was found for the clean boundary (others may be as weak) by 13 Å of vacuum, with a dipole correction, and relaxed. The change in the work of separation is the guest's energy on the faces less that in its lowest form at the boundary (Rice and Wang's measure), so a positive one strengthens it and a negative one embrittles it. This is ideal brittle parting, with no plasticity, and it matters only as far as the guest gathers there. r²SCAN relaxed 2 of the potential's forms on the faces.", "lab_check": "This sort passed its lab check, of the sign of a guest's effect on cohesion in metals. Most of those measurements are loose, and the size of the change is unchecked.", "with_the_guest_in_its_lowest_form_on_or_just_under_either_face": {"form": "added, 1.3 Å beyond the outermost plane of a face", "r²SCAN": {"guest_to_neighbours_A": {"Mo": [2.59, 2.73, 2.73, 2.94, 3.12, 3.12]}, "largest_move_of_the_host_A": 0.07, "guest_Bader_charge_e": -0.65, "change_in_work_function_eV": 0.07, "segregation_energy_eV": -1.63}, "change_in_work_of_separation_eV_per_guest": {"r²SCAN": -1.11, "PBEsol": -0.96, "RPBE": -1.21}, "at_this_coverage": {"r²SCAN": {"J_m2": -0.24, "percent_of_the_clean_work": -4.3}}, "agreement": "The methods agree on the sign. In r²SCAN, PBEsol and RPBE it lowers the work of separation of the boundary. They span 0.25 eV, or 21% of the largest."}, "with_the_guest_left_where_that_cut_finds_it": {"form": "in place of Mo, in the outermost plane of a face", "r²SCAN": {"site_without_the_guest": {"neighbours": "8 Mo at a mean 2.80 Å"}, "guest_to_neighbours_A": {"Mo": [2.61, 2.76, 2.76, 2.76, 2.86, 3.0, 3.0, 3.13]}, "largest_move_of_the_host_A": 0.12, "guest_Bader_charge_e": -0.8, "change_in_work_function_eV": 0.08, "segregation_energy_eV": -1.4}, "change_in_work_of_separation_eV_per_guest": {"r²SCAN": -0.88, "PBEsol": -0.82, "RPBE": -0.92}, "at_this_coverage": {"r²SCAN": {"J_m2": -0.19, "percent_of_the_clean_work": -3.4}}, "agreement": "The methods agree on the sign. In r²SCAN, PBEsol and RPBE it lowers the work of this parting, which isn't the easiest. They span 0.10 eV, or 11% of the largest."}}, "structure": {"about": "The lowest form at the boundary, relaxed in r²SCAN, in Å, from the guest outwards. The boundary is normal to z.", "cell": [[8.912, 0.0, 0.0], [4.456, 8.186, 0.0], [0.0, 0.0, 25.87]], "atoms": "Pd 0.00 0.00 0.00; Mo 0.00 -0.12 2.68; Mo -2.26 0.88 -1.25; Mo 2.26 0.88 -1.25; Mo 0.00 -0.97 -2.57; Mo 0.00 2.75 0.01; Mo 0.00 -2.80 0.03; Mo -2.24 -1.05 1.40; Mo 2.24 -1.05 1.40; Mo 0.00 1.75 -2.49; Mo 2.19 1.71 1.33; Mo -2.19 1.71 1.33; Mo -2.19 -1.85 -1.22; Mo 2.19 -1.85 -1.22; Mo 0.00 2.63 2.73; Mo 0.00 -2.85 2.73; Mo -2.22 3.59 -1.25; Mo 2.23 3.59 -1.24; Mo -2.22 -0.05 -3.81; Mo 2.23 -0.05 -3.81; Mo -4.46 -0.03 -0.01; Mo 0.00 -3.68 -2.52; Mo 2.23 -3.75 1.38; Mo -2.23 -3.75 1.38; Mo -2.22 0.79 3.98; Mo 2.22 0.79 3.98; Mo -2.23 -1.93 3.97; Mo 2.23 -1.93 3.97; Mo -2.22 2.68 -3.81; Mo 2.23 2.68 -3.81; Mo 0.00 0.86 -5.10; Mo 4.46 2.68 0.02; Mo -4.45 -0.95 -2.53; Mo -4.46 -0.12 2.70; Mo -2.23 -2.78 -3.81; Mo 2.24 -2.78 -3.81; Mo -4.46 -2.73 0.02; Mo 0.00 -1.02 5.26; Mo 4.46 1.79 -2.55; Mo 0.00 -1.88 -5.11; Mo 0.00 1.71 5.25; Mo -2.23 3.51 3.98; Mo 2.23 3.51 3.98; Mo 4.46 2.60 2.71; Mo -4.46 -2.85 2.73; Mo 0.00 3.57 -5.08; Mo -4.45 -3.66 -2.51; Mo 0.00 -3.75 5.26; Mo 4.46 0.85 -5.10; Mo -2.22 -0.98 -6.39; Mo 2.23 -0.98 -6.39; Mo -2.22 -0.10 6.54; Mo 2.23 -0.10 6.54; Mo -4.45 -1.01 5.25; Mo -2.22 1.75 -6.39; Mo 2.23 1.75 -6.39; Mo -4.45 -1.88 -5.10; Mo 4.46 1.71 5.25; Mo -2.22 2.62 6.54; Mo 2.23 2.63 6.54; Mo -2.23 -2.83 6.54; Mo 2.23 -2.83 6.54; Mo 4.46 3.58 -5.10; Mo 0.01 -0.08 -7.67; Mo -2.22 -3.70 -6.39; Mo 2.23 -3.70 -6.39; Mo -4.45 -3.74 5.27; Mo 0.00 0.81 7.83; Mo 0.00 -1.92 7.83; Mo 0.01 2.65 -7.67; Mo 0.01 -2.80 -7.67; Mo 0.00 3.53 7.83; Mo -4.45 -0.08 -7.67; Mo 4.46 0.81 7.83; Mo -4.45 -1.92 7.83; Mo 4.46 2.65 -7.67; Mo -2.22 0.84 -8.96; Mo 2.23 0.84 -8.96; Mo -4.45 -2.81 -7.67; Mo -2.22 -1.89 -8.96; Mo 2.24 -1.89 -8.96; Mo -2.22 -1.01 9.12; Mo 2.23 -1.01 9.12; Mo -2.22 1.72 9.12; Mo 2.23 1.72 9.12; Mo 4.46 3.53 7.83; Mo -2.22 3.57 -8.96; Mo 2.23 3.57 -8.96; Mo -2.22 -3.74 9.12; Mo 2.23 -3.74 9.12; Mo 0.01 -0.99 -10.21; Mo 0.01 1.74 -10.21; Mo 0.01 -0.10 10.40; Mo 0.01 2.63 10.40; Mo 0.01 -2.83 10.40; Mo 0.01 -3.72 -10.21; Mo -4.45 -0.99 -10.21; Mo 4.46 1.74 -10.21; Mo -4.45 -0.10 10.40; Mo 4.46 2.63 10.40; Mo -4.45 -2.83 10.40; Mo -4.45 -3.72 -10.21; Mo -2.22 -0.07 -11.57; Mo 2.24 -0.07 -11.57; Mo -2.22 0.83 11.69; Mo 2.24 0.83 11.69; Mo -2.22 -1.90 11.69; Mo 2.24 -1.90 11.69; Mo -2.22 2.66 -11.57; Mo 2.24 2.66 -11.57; Mo -2.22 -2.80 -11.57; Mo 2.24 -2.80 -11.57; Mo -2.22 3.56 11.69; Mo 2.24 3.56 11.69; Mo 0.01 -0.99 -12.93; Mo 0.01 1.74 -12.93; Mo 0.01 -3.72 -12.93; Mo -4.45 -0.99 -12.93; Mo 4.46 1.74 -12.93; Mo -4.45 -3.72 -12.93"}, "run_times": ["relaxations with the learned potential PET-MAD, which propose the guest's sites, 3 runs (120 to 128 atoms): 63 to 144 s each on 16 vCPUs (AMD EPYC, Intel Xeon).", "r²SCAN relaxation, 9 runs (120 to 129 atoms): 177 to 788 s each on 8 vCPUs (AMD EPYC, AMD EPYC 9755, Intel Xeon).", "r²SCAN single point, with a search for lower electronic states, in the DFT code, 6 runs (120 to 128 atoms): 340 to 1,003 s each on 16 vCPUs (AMD EPYC, Intel Xeon).", "PBEsol stresses of the perfect crystal, for its lattice, in the DFT code (1 atoms): 5 s on 16 vCPUs (AMD EPYC).", "PBEsol single point, with a search for lower electronic states, in the DFT code (128 atoms): 266 s on 16 vCPUs (Intel Xeon).", "PBEsol single point, with a search for lower electronic states, in the DFT code, 3 runs (120 to 128 atoms): 25 to 32 s each on one H200.", "RPBE stresses of the perfect crystal, for its lattice, in the DFT code (1 atoms): 4 s on 16 vCPUs (AMD EPYC).", "RPBE single point, with a search for lower electronic states, in the DFT code (128 atoms): 172 s on 16 vCPUs (AMD EPYC).", "RPBE single point, with a search for lower electronic states, in the DFT code, 2 runs (120 to 128 atoms): 15 to 27 s each on one H200.", "PBEsol single point, with a search for lower electronic states, in the DFT code, 3 runs (120 to 121 atoms): 22 to 38 s each on one H100.", "RPBE single point, with a search for lower electronic states, in the DFT code, 4 runs (120 to 121 atoms): 22 to 32 s each on one H100.", "r²SCAN relaxation, in which at least one calculation stopped for want of memory, 4 runs: 344 to 1,046 s each on 8 vCPUs (AMD EPYC, Intel Xeon).", "r²SCAN relaxation (120 atoms): 177 s on 16 vCPUs (AMD EPYC).", "r²SCAN relaxation, 3 runs (120 to 121 atoms): 14 to 20 s each on one H100.", "r²SCAN single point, with a search for lower electronic states, in the DFT code (120 atoms): 69 s on one H200.", "r²SCAN single point, with a search for lower electronic states, in the DFT code, 2 runs (120 to 121 atoms): 73 to 86 s each on one H100."]}